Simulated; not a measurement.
{"formula": "YCu3Te3", "space_group": "Pnnm", "property": "orbital make-up of the electronic states", "method": {"name": "r²SCAN, with Löwdin's projections of the states", "program": "our DFT code", "known_error": "In our tests on 61 crystals, our DFT code and VASP agreed within 0.05 eV on a centre and 1 point on a share nine times in ten, but another choice of orbitals often changes a share by 10 to 60% of itself, and typically moves a centre by 0.1 eV, or by 0.3 for an early metal's d and 0.7 for a metal's p."}, "notes": ["Our DFT code projects the states on free atoms' orbitals, made orthogonal by Löwdin's method, and our own script averages over energy, so counts and shares are approximate.", "A shell's centre is the mean energy of the middle 80% of its filled states, over all its element's atoms, and its marks are the means around their 10% and 90% points. Its count includes its share of the bonds, so a formally empty shell has one too.", "Energies are from the valence-band top, and states are counted down to −12 eV, or −17 for Y 4d, Te 5s and Te 5p. A shell may have gaps between its marks, so its centre is a mean and needn't be a level. Weight in a distant band can pull a mark far out, and the centre too.", "The shares of the highest filled and the lowest empty state are means over any states that are degenerate with them. Those within 0.3 eV can differ, since a flatter band nearby can outweigh that state.", "The rest of the states lies in shells that aren't named, such as most elements' outer s, or in no orbital, as between the atoms. Most metals' empty p shells aren't projected on, so their neighbours' counts and shares take in part of that weight.", "The d shell of Y is wide enough to take in part of the neighbours' states, so its weight in the filled states can be too high.", "These states are calculated without spin–orbit coupling, which would split Te 5p, and could mix or swap the make-up of the band edges.", "The remaining notes are on the crystal's structure and ground state.", "The ground state's band edges weren't searched for again with spin–orbit coupling, so its gap with that may be too wide. The ground state's two gaps alone don't show whether spin–orbit coupling has inverted the bands.", "r²SCAN puts Cu's and Ag's filled d levels too high, so such a compound's gap is typically 0.6 to 1.1 eV too narrow, and can close.", "With spin–orbit coupling a gap in r²SCAN is usually too narrow, unless the bands are inverted, so it needn't be nearer the real one than the gap without."], "caution": "The crystal's structure or ground state is in some doubt; see the notes after the results.", "values": {"filled_shells": {"Y 4d": {"electrons_per_atom": 2.1, "centre_eV": null, "lower_mark_eV": null, "upper_mark_eV": -1.2}, "Cu 3d": {"electrons_per_atom": 9.8, "centre_eV": -2.87, "lower_mark_eV": -4.1, "upper_mark_eV": -1.8}, "Te 5s": {"electrons_per_atom": 1.7, "centre_eV": -12.03, "lower_mark_eV": -12.5, "upper_mark_eV": -9.0}, "Te 5p": {"electrons_per_atom": 4.7, "centre_eV": -3.62, "lower_mark_eV": -5.6, "upper_mark_eV": -1.2}}, "shares_within_0.3_eV_of_the_valence_band_top_percent": {"Te 5p": 67, "Cu 3d": 25, "Y 4d": 5, "the rest": 3}, "shares_within_0.3_eV_of_the_conduction_band_bottom_percent": {"Y 4d": 61, "Te 5p": 11, "Cu 3d": 6, "Te 5s": 1, "the rest": 21}, "shares_of_the_highest_filled_state_percent": {"Te 5p": 74, "Cu 3d": 24, "the rest": 2}, "shares_of_the_lowest_empty_state_percent": {"Y 4d": 66, "Te 5p": 11, "Cu 3d": 6, "the rest": 17}}, "structure": {"cell": {"a": 6.942, "b": 7.633, "c": 12.733}, "sites": [["Y", "4e", 0, 0, 0.1623], ["Cu", "4g", 0.3749, 0.1274, 0], ["Cu", "8h", 0.1224, 0.63, 0.1746], ["Te", "4g", 0.2503, 0.8013, 0], ["Te", "8h", 0.2378, 0.8167, 0.3372]], "relaxed_in": "r²SCAN", "starting_structure": "a guess, made by putting other elements into another crystal's structure, and relaxing or resizing it with learned potentials"}, "ground_state": {"method": "r²SCAN", "program": "our DFT code", "energy_above_hull_meV_per_atom": 15, "magnetic_order": "none"}, "notes_on_the_results": {"notes": ["Part of Y 4d lies far down, among the s bands, which pull its lower mark down to −9.6 eV, and can pull its centre too, which comes out at −3.55 eV, so neither is given as a value.", "The remaining notes are on the crystal's structure and ground state.", "Learned potentials relaxed some other structures of this formula and put them higher, and DFT didn't calculate them, so one may still be lower."]}, "run_times": {"this_property": ["Our DFT code, r²SCAN single point with density of states (28 atoms, 60 k-points, 320-point k-mesh for the density of states): 80 s on 16 vCPUs (AMD EPYC)."]}}